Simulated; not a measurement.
{"formula": "La6NiGe2S14", "space_group": "P3", "property": "surface energy and band edges", "of": {"face": "(0 1 -1 1)", "terminations": ["La, with 2 S at 0.10 Å, S at 0.39 Å, La (out of LaS) at 0.49 Å and Ge at 1.51 Å beneath it as cut", "S (out of LaS), with LaS at 0.72 Å beneath it as cut"]}, "method": {"name": "r²SCAN on a slab", "program": "dft"}, "notes": ["The cut isn't flat, but goes round some atoms.", "The cut breaks 14.5 La–S (2.94 to 3.30 Å) and 0.9 Ge–S (2.23 Å) bonds per nm², for the two new faces together.", "The slab's two sides differ, so its energy and stress are their means, and any pair of numbers is in the order of the terminations.", "The slab is bare and stoichiometric. A learned potential (PET-OMat) chose its cut.", "The remaining notes are on the crystal's structure and ground state.", "r²SCAN can choose the wrong magnetic order, or give one to a crystal that really has none."], "caution": "Some of these results are doubtful; see the notes after them.", "values": {"mean_surface_energy_J_per_m2": null, "ionisation_energy_eV": null, "electron_affinity_eV": null}, "structure": {"cell": {"a": 10.337, "c": 5.851}, "sites": [["La", "3d", 0.1253, 0.3553, 0], ["La", "3d", 0.3545, 0.2277, 0.5008], ["Ni", "1a", 0, 0, 0.2329], ["Ge", "1b", "1/3", "2/3", 0.5802], ["Ge", "1c", "2/3", "1/3", 0.0862], ["S", "1b", "1/3", "2/3", 0.2082], ["S", "1c", "2/3", "1/3", 0.7137], ["S", "3d", 0.0857, 0.2374, 0.4669], ["S", "3d", 0.1074, 0.5869, 0.7278], ["S", "3d", 0.2378, 0.155, 0.0029], ["S", "3d", 0.5226, 0.1071, 0.2328]], "relaxed_in": "r²SCAN", "starting_structure": "a guess, made by putting other elements into another crystal's structure, and relaxing or resizing it with learned potentials", "slab": {"atoms": 115, "thickness_A": 24.5, "surface_cell": {"a": 10.34, "b": 11.88, "gamma": 64.2}}}, "ground_state": {"method": "r²SCAN", "program": "dft", "energy_above_hull_meV_per_atom": 0, "magnetic_order": "ferromagnetic", "kind_of_order_is_decided_in_this_method": false}, "notes_on_the_results": {"notes": ["As cut, the slab has an electric field inside, from a polar cut or from charge that passes between its sides, and it wasn't relaxed. Another termination of this face needn't have one. Such a field tilts a slab's levels, and makes its energy depend on its thickness. So its figures are unreliable, and none is given as a value.", "The remaining notes are on the crystal's structure and ground state.", "The magnetic order is undecided, since the lowest states are too close to rank with confidence.", "The gap depends on the order: in r²SCAN and on the same k-points, another state, with opposed spins and no net moment, has a gap that is 0.11 eV wider.", "Without a U, the gap in r²SCAN of a compound with moments on an open d shell can be several times too narrow."], "on_the_method": {"known_error": "None applies, since it gives no value."}}, "run_times": {"this_property": ["The learned potential PET-OMat, first guess at the structure, which DFT may not use (23 atoms): 9 s on 4 vCPUs (Intel Xeon).", "The learned potential PET-OMat, screening and relaxations of candidate slabs, 5 runs: from 83 s (at most 96 atoms, 1 face) to 4.6 min (at most 96 atoms, 12 faces) on 16 vCPUs, summing to 12 min.", "r²SCAN single point, 21 runs (spin-polarised): from 38 s (46 atoms, 4 k-points, cell with vacuum) to 12 min (46 atoms, 240 k-points) on 16 vCPUs (Intel Xeon), summing to 81 min.", "r²SCAN single point, 4 runs (23 atoms, spin-polarised): from 44 s to 90 s (both of those: 20 k-points) on 4 vCPUs (Intel Xeon), summing to 5.0 min.", "r²SCAN single point, 4 runs (30 k-points, spin-polarised, cell with vacuum): from 14 min (115 atoms) to 33 min (138 atoms) on 32 vCPUs (Intel Xeon), summing to 82 min.", "r²SCAN relaxation in a fixed cell, 5 runs (spin-polarised, cell with vacuum): from 74 s (46 atoms, 6 k-points, 5 steps) to 7.1 min (69 atoms, 16 k-points, 9 steps) on 16 vCPUs (Intel Xeon), summing to 17 min.", "r²SCAN single point with band energies (69 atoms, 8 k-points, bands at 22 k-points, spin-polarised, cell with vacuum): 10 min on 16 vCPUs (Intel Xeon).", "r²SCAN single point with band energies (23 atoms, 16 k-points, bands at 1 k-point, spin-polarised): 26 s on 4 vCPUs (Intel Xeon).", "HSE06 single point (23 atoms, 16 k-points, spin-polarised): 57 s on 16 vCPUs (AMD EPYC).", "HSE06 single point, 2 runs (46 atoms, spin-polarised, cell with vacuum): 4.9 min (6 k-points) and 7.3 min (4 k-points) on 16 vCPUs (Intel Xeon).", "Together these used 80 vCPU-hours.", "These runs were for 8 cuts of its faces together."]}}